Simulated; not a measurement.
{"title": "Ordered monolayers of R–OH (R = dodecyl) on bare monoclinic ZrO₂(-111)", "method": "Plane-wave PAW DFT in VASP 6.6.1, at 0 K with no vibrations. rev-vdW-DF2 relaxed the structures, and r²SCAN+rVV10, optB88-vdW and BEEF-vdW are single points on those. The three vdW-DFs use VASP's recommended PAW datasets at 500 eV, and r²SCAN+rVV10 harder ones at 600 eV. The single points have real-space projectors, a dipole correction and on a metal a finer mesh of k-points than the relaxations. Smearing is Gaussian, of 0.15 eV on a metal and otherwise 0.03, and energies are extrapolated to none. At each density, rigid molecules with extended chains were packed from random starts, the learned potential PET-MAD-S with D3 relaxed and varied the best of those, and DFT relaxed the lowest few. The free molecule is the lowest of up to four conformers, with its chain extended. A second search on the potential began from the lowest arrangements of the heads and their protons that it had found with ethyl tails.", "known_errors": "This kind of calculation missed our marks against measured monolayers, each of which was compared at its measured density, or else at the one with the lowest energy per molecule. For 33 layers the change of work function was off by 0.5 to 0.6 eV (69 to 87%, by the functional), mostly too negative, which is about as poor as guessing one value. Only 8 of those were measured from a clean face, and there rev-vdW-DF2 was off by 0.4 eV (56%). The tilts of 22 were off by 23° (109%), mostly too large. The thicknesses of 13 were off by 18%, and the densities of 18 by 19%, both mostly too small. The energies are unchecked. A second, harder search of 55 random layers found a packing over 0.1 eV lower for 3 of them, by up to 0.3 eV (16%). It moved their changes of work function, which depend strongly on the packing, by about 0.14 eV (12%) on average, and by up to 1.6 eV. Finer k-points moved 16 layers' energies by at most 0.02 eV (0.3% on average). The layer is a perfect crystal with at most three molecules in its cell, on a flat face. So small a cell can space the heads unevenly, which overstates a layer's crowding. A real layer has disordered chains, domains and pinholes, and may rebuild the face, as thiolates do on Cu, Ag and Au by binding adatoms. The search started from the stated form of the head, with acidic protons free to move, so another form may be lower. No barrier to forming the layer, or to its falling apart, was calculated. The energies leave out the entropy that a gas loses on binding, and any solvent, so they don't by themselves say which density forms. ", "face": {"name": "bare monoclinic ZrO₂(-111)", "made": "The slab was cut from the bulk crystal, with 3 trilayers, of which the lowest is held. Its back is bare and relaxed. It keeps the lattice constants of r²SCAN+rVV10, and was relaxed again in each layer's own cell."}, "molecule": {"formula": "C₁₂H₂₆O", "smiles": "OCCCCCCCCCCCC", "R": "dodecyl"}, "equation": "R–OH → RO* + H*", "notation": "* marks what is on the face, and a negative energy is downhill from the clean face and the gas. The H* is on one of the face's anions. A tilt is from the face's normal, and the thickness runs from the clean face's highest atom to each molecule's highest, both other than H, and is averaged over the cell's molecules. The change of work function is that of the vacuum level over the face, against that under the slab. It leaves out band bending.", "layers": [{"molecules_per_nm²": 4.51, "area_per_molecule_Å²": 22.2, "molecules_in_the_cell": 2, "k_points": "3×3", "energy_of_the_equation_per_molecule_eV": {"rev-vdW-DF2": -2.19, "r²SCAN+rVV10": -2.36, "optB88-vdW": -2.67, "BEEF-vdW": -1.51}, "energy_per_area_in_rev-vdW-DF2_eV_per_nm²": -9.9, "change_of_work_function_eV": {"rev-vdW-DF2": -1.47, "r²SCAN+rVV10": -1.43, "optB88-vdW": -1.47, "BEEF-vdW": -1.4}, "tilt_of_each_tail_degrees": [40, 42], "thickness_Å": 12.5, "gauche_bonds_within_the_cell's_tails": 0, "each_molecule's_bonds_to_the_face_Å": ["O–Zr 2.15", "O–Zr 2.24"], "packings_relaxed_with_the_potential": 470, "DFT's_other_packings_above_it_eV_per_molecule": [0.02, 0.19], "notes_on_the_results": {"doubts": ["Protons moved as it relaxed. In each cell the molecules have given 1 to the face, where by the equation they give 2. The values are of the relaxed structure."]}}, {"molecules_per_nm²": 2.25, "area_per_molecule_Å²": 44.3, "molecules_in_the_cell": 1, "k_points": "3×3", "energy_of_the_equation_per_molecule_eV": {"rev-vdW-DF2": -2.31, "r²SCAN+rVV10": -2.48, "optB88-vdW": -2.78, "BEEF-vdW": -1.89}, "energy_per_area_in_rev-vdW-DF2_eV_per_nm²": -5.2, "change_of_work_function_eV": {"rev-vdW-DF2": -0.55, "r²SCAN+rVV10": -0.5, "optB88-vdW": -0.55, "BEEF-vdW": -0.48}, "tilt_of_each_tail_degrees": [67], "thickness_Å": 7.2, "gauche_bonds_within_the_cell's_tails": 0, "each_molecule's_bonds_to_the_face_Å": ["O–Zr 2.00"], "packings_relaxed_with_the_potential": 217, "DFT's_other_packings_above_it_eV_per_molecule": [0.05, 0.05, 0.07]}], "between_the_densities": {"molecules_per_nm²_with_the_lowest_energy_per_molecule": {"rev-vdW-DF2": 2.25, "r²SCAN+rVV10": 2.25, "optB88-vdW": 2.25, "BEEF-vdW": 2.25}, "one_density_is_within_0.05_eV_of_the_lowest_in_every_method": true, "energy_of_each_added_molecule_eV": {"from 2.25 to 4.51 per nm²": {"rev-vdW-DF2": -2.1, "r²SCAN+rVV10": -2.3, "optB88-vdW": -2.6, "BEEF-vdW": -1.1}}, "note": "An added molecule's energy is a small difference between two layers, which magnifies their errors several times."}, "structure_of_one_layer": {"molecules_per_nm²": 4.51, "cell_Å": [[6.32, 3.705, 0.0], [-5.65, 3.705, 0.0], [0.0, 0.0, 42.0]], "atoms_Å": ["O -3.97 3.23 1.00 held", "O 5.03 4.15 1.45 held", "O -1.21 4.24 1.54 held", "Zr -2.44 2.35 1.90 held", "O 2.58 4.36 1.93 held", "Zr 3.83 2.60 2.15 held", "Zr 0.66 3.83 2.43 held", "O 1.80 2.03 2.14 held", "Zr 0.59 0.35 2.43 held", "O 0.23 5.85 2.95 held", "O -0.56 2.26 3.15 held", "O -3.38 3.10 3.50 held", "O 3.76 2.96 4.14", "O 1.05 3.91 4.52", "O 0.25 0.31 4.75", "Zr -0.10 5.77 5.06", "O -1.39 4.17 5.26", "Zr -0.27 2.30 5.34", "Zr -3.36 3.56 5.52", "O -2.22 1.72 5.59", "Zr 2.79 3.87 5.78", "O 1.81 1.87 6.09", "O 1.65 5.70 6.31", "O 4.55 2.95 6.64", "O -0.23 2.73 7.40", "O -3.01 3.62 7.72", "O 2.44 3.76 7.88", "Zr 1.52 1.76 8.24", "O 0.25 0.17 8.57", "Zr 2.06 5.74 8.59", "Zr 4.55 3.31 8.61", "O 0.09 5.17 8.86", "Zr -1.25 3.59 8.99", "O -2.22 1.57 9.16", "O -2.35 5.49 9.35", "O 0.53 2.65 9.96", "O 1.35 -1.37 10.72", "C 0.31 -0.65 11.38", "C 0.39 -0.66 12.91", "C -0.46 0.49 13.48", "C -0.47 0.63 15.00", "C -1.24 1.87 15.46", "C -1.34 2.06 16.97", "C -2.11 3.32 17.36", "C -2.24 3.55 18.86", "C -3.02 4.82 19.22", "C -3.16 5.06 20.73", "C -3.93 6.34 21.06", "C -4.07 6.59 22.56", "H -0.67 -1.09 11.09", "H 0.30 0.40 11.04", "H 1.44 -0.54 13.23", "H 0.06 -1.64 13.32", "H -1.50 0.38 13.11", "H -0.09 1.43 13.03", "H -0.91 -0.28 15.47", "H 0.57 0.68 15.38", "H -2.26 1.83 15.04", "H -0.77 2.76 15.02", "H -0.32 2.11 17.41", "H -1.82 1.18 17.44", "H -1.63 4.21 16.90", "H -3.12 3.28 16.91", "H -2.73 2.67 19.33", "H -1.23 3.60 19.32", "H -4.03 4.77 18.77", "H -2.52 5.69 18.75", "H -2.15 5.10 21.18", "H -3.66 4.19 21.19", "H -3.42 7.20 20.59", "H -4.93 6.29 20.59", "H -4.62 5.77 23.05", "H -4.62 7.52 22.76", "H -3.09 6.67 23.05", "O -2.00 3.33 11.09", "C -1.73 4.01 12.32", "C -2.55 5.28 12.55", "C -2.57 5.62 14.04", "C -3.39 6.86 14.40", "C -3.47 7.07 15.91", "C -4.26 8.31 16.33", "C -4.35 8.47 17.84", "C -5.11 9.72 18.29", "C -5.20 9.88 19.81", "C -5.96 11.13 20.24", "C -6.06 11.30 21.75", "C -6.82 12.57 22.16", "H -0.65 4.24 12.34", "H -1.92 3.30 13.14", "H -3.58 5.12 12.18", "H -2.15 6.12 11.96", "H -1.54 5.74 14.41", "H -2.98 4.75 14.60", "H -2.95 7.75 13.91", "H -4.41 6.76 13.98", "H -2.45 7.13 16.32", "H -3.93 6.18 16.37", "H -5.28 8.27 15.90", "H -3.79 9.21 15.88", "H -4.82 7.57 18.28", "H -3.33 8.50 18.27", "H -4.64 10.62 17.85", "H -6.14 9.69 17.86", "H -4.18 9.90 20.23", "H -5.69 8.98 20.24", "H -6.98 11.11 19.80", "H -5.47 12.02 19.80", "H -6.56 10.42 22.19", "H -5.05 11.32 22.19", "H -6.33 13.47 21.78", "H -6.89 12.66 23.26", "H -7.85 12.56 21.76", "H -2.95 2.88 11.07", "H 1.07 3.24 10.52"]}, "run_times": ["rev-vdW-DF2 relaxation of a molecule in VASP, with the learned potential PET-MAD-S choosing the steps, 2 runs (39 atoms): 307 to 348 s each on 32 vCPUs (AMD EPYC).", "single points of a molecule in VASP, in rev-vdW-DF2, optB88-vdW, BEEF-vdW (39 atoms): 486 s on 32 vCPUs (AMD EPYC).", "single points of a molecule in VASP, in r²SCAN+rVV10 (39 atoms): 448 s on 32 vCPUs (AMD EPYC).", "search over packings with the learned potential PET-MAD-S and D3, 6 runs (54 to 114 atoms): 390 to 1,196 s each on 32 vCPUs (AMD EPYC, Intel Xeon).", "rev-vdW-DF2 relaxation in VASP, with the learned potential PET-MAD-S choosing the steps, 7 runs (75 to 114 atoms): 494 to 1,409 s each on 32 vCPUs (AMD EPYC).", "rev-vdW-DF2 relaxation in VASP, with the learned potential PET-MAD-S choosing the steps, 3 runs (36 atoms): 517 to 985 s each on 16 vCPUs (AMD EPYC, Intel Xeon).", "single points in VASP, in rev-vdW-DF2, optB88-vdW, BEEF-vdW, 2 runs (75 to 114 atoms): 596 to 1,201 s each on 32 vCPUs (AMD EPYC, Intel Xeon).", "single points in VASP, in r²SCAN+rVV10, 3 runs (36 to 114 atoms): 869 to 1,022 s each on 32 vCPUs (AMD EPYC).", "single points in VASP, in rev-vdW-DF2, with spin, 2 runs (75 to 114 atoms): 436 to 731 s each on 32 vCPUs (AMD EPYC).", "single points in VASP, in rev-vdW-DF2, optB88-vdW, BEEF-vdW (36 atoms): 1,138 s on 16 vCPUs (AMD EPYC).", "search over packings with the learned potential PET-MAD-S and D3, 6 runs (45 to 75 atoms): 154 to 593 s each on 16 vCPUs (AMD EPYC)."]}